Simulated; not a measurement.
{"subject": "Diffusion of Th along the Σ9 (114)[1-10] symmetric tilt boundary of Ir (fcc)", "series": ["Solutes and the host's own atoms diffusing along the Σ9 (114)[1-10] symmetric tilt boundary of Ir (fcc), in which the moving element changes", "Diffusion of Th along grain boundaries of Ir (fcc), in which the boundary changes", "Diffusion of Th along the Σ9 (114)[1-10] symmetric tilt boundary of metals, in which the host changes"], "method": "Plane-wave PAW r²SCAN, at a cutoff of 570 eV, with no spin–orbit coupling, zero-point energy, tunnelling or entropy. The periodic cell has 200 sites and one defect, 10.9 Å from its images. Its size is fixed, as are the atoms at its second boundary, 11.6 Å away. The perfect crystal's cell has 108 sites, and meshes that are about as dense. A learned potential proposed the defect's forms and the hops between them, some of several atoms at once, within about 4.5 Å of the boundary. An optimiser of ours then relaxed on r²SCAN's forces the forms that might be lowest, and the forms and saddles of the lowest routes, aiming at 0.03 eV/Å, on 4 k-points and with a Gaussian smearing of 0.25 eV. Those runs had no spin. It passed by those of the host's hops that the potential, corrected by the case's DFT results, put about 0.3 eV or more under their route's top. For some lesser hop it found only a path that stays under the route's top, and no saddle. Hops in which atoms pass from site to site in a ring round the cell were left out. Each relaxed hop was traced from end to end, in steps that move no atom by more than about 1 Å, so a short one may have no points but its ends and its top. No frequencies were calculated. Each energy is a single point on 21 k-points, with a search for lower electronic states, extrapolated from a smearing of 0.15 eV. There the program solves a few k-points and interpolates to the rest, and the search's trials take a coarser mesh. The other methods are such single points on r²SCAN's deciding structures, on 21 k-points, scaled to their own volume of Ir: PBEsol (330 eV, lengths × 0.9959) and RPBE (330 eV, lengths × 1.011). Lengths, charges and moments are r²SCAN's. A route is a chain of hops that carries Th on without end, at least partly along the named direction, and its migration barrier is its highest point over that defect's lowest form. A guest and its vacancy or extra atom travel together, within about half the cell's width, so routes on which they part are left out. Each activation energy counts from the lowest state in its own cell, so where the boundary binds the mover it can have a higher one than the crystal and still carry more. An activation energy adds the cost of forming that defect from the lowest state of Th in the same cell, with the host's atoms taken from or given to the perfect crystal.", "known_errors": "In random cases without a gap, a second search, twice as hard and on another potential, changed the easiest direction's value by 0.03 eV on average (2% of the mean value), and by over 0.1 eV in 4 of 32, and the other direction's by 0.02 eV on average (1% of the mean value), and by over 0.1 eV in 3 of 32. In tests, mostly of metals' grain boundaries, a new search in a cell of about twice the area changed the easiest direction's value by 0.15 eV on average (8% of the mean value), and by over 0.1 eV in 7 of 12, and the other direction's by 0.13 eV on average (6% of the mean value), and by over 0.1 eV in 3 of 11. One ordered boundary or interface at 0 K isn't a real one, which is more disordered and has many routes.", "lab_check": "This sort missed its lab check, of activation energies in metals. Differences between guests in one metal were off by 0.41 eV, or 148% of their measured size. Differences between metals' self-diffusion were off by 0.50 eV, or 54% of their measured size. Most guests' measurements are of the triple product, which includes segregation, and were compared with the route's top over the guest in the perfect crystal. The median of three of our higher-energy boundaries stood for a polycrystal. Each was taken in its easiest direction, though a real polycrystal needs the harder ones too.", "clean_boundary": {"method": "r²SCAN", "crystal": "fcc", "sigma": 9, "disorientation_deg": 38.94, "energy_J_m2": 1.63, "excess_volume_A": 0.31, "work_of_separation_J_m2": 4.76, "roomiest_hole_radius_A": 2.07, "roomiest_hole_radius_in_the_bulk_A": 1.92, "repeat_in_coincidence_cells": 1, "found_by": "A search of 18,417 trials on interatomic potentials, ranked by the learned PET-MAD, varied the grains' slide, the boundary's number of atoms and its repeat, at the crystal's composition. r²SCAN relaxed the lowest candidates, and this is the lowest of those that ended soundly, or the simplest that ties with it. Another form lies within 3% of its energy."}, "in_the_perfect_crystal": [{"defect": "Th on a site", "searched": {"PET-MAD": {"starts": 5, "forms": 1}, "r²SCAN": {"forms": 1}}, "forms": [{"form": "A", "Th": {"neighbours_A": {"Ir": [2.81, 2.81, 2.81, 2.81, 2.81, 2.81, 2.81, 2.81, 2.81, 2.81, 2.81, 2.81]}, "next_atom_beyond_those_A": 3.84, "Voronoi_volume_A3": 15.7, "from_the_nearest_Ir_site_A": 0.0, "Bader_charge_e": 1.69}, "over_the_lowest_form_eV": {"r²SCAN": 0.0}}], "lowest_form_over_the_lowest_state_of_Th_here_eV": {"r²SCAN": 0.0, "PBEsol": 0.0, "RPBE": 0.0}}, {"defect": "Th in place of Ir, with one Ir vacancy", "searched": {"PET-MAD": {"starts": 20, "forms": 4, "paths": 8}, "r²SCAN": {"forms": 2, "paths": 2}}, "forms": [{"form": "A", "Th": {"neighbours_A": {"Ir": [2.68, 2.68, 2.69, 2.69, 2.84, 2.85, 3.01, 3.01, 3.01, 3.01, 3.19, 3.48, 3.48]}, "next_atom_beyond_those_A": 3.87, "Voronoi_volume_A3": 18.1, "from_the_nearest_Ir_site_A": 0.49, "Bader_charge_e": 1.76}, "emptiest_Ir_site_before_it_was_emptied": {"neighbours_A": {"Ir": [2.72, 2.72, 2.72, 2.72, 2.72, 2.72, 2.72, 2.72, 2.72, 2.72, 2.72, 2.72]}, "next_atom_beyond_those_A": 3.84, "Voronoi_volume_A3": 14.2}, "nearest_atom_to_that_site_now_A": 2.23, "Th_to_that_A": 2.23, "over_the_lowest_form_eV": {"r²SCAN": 0.0}}, {"form": "B", "Th": {"neighbours_A": {"Ir": [2.81, 2.81, 2.81, 2.81, 2.81, 2.82, 2.82, 2.82, 2.82, 2.82, 2.83, 2.83]}, "next_atom_beyond_those_A": 3.82, "Voronoi_volume_A3": 15.8, "from_the_nearest_Ir_site_A": 0.03, "Bader_charge_e": 1.68}, "emptiest_Ir_site_before_it_was_emptied": {"neighbours_A": {"Ir": [2.72, 2.72, 2.72, 2.72, 2.72, 2.72, 2.72, 2.72, 2.72, 2.72, 2.72, 2.72]}, "next_atom_beyond_those_A": 3.84, "Voronoi_volume_A3": 14.2}, "nearest_atom_to_that_site_now_A": 2.6, "Th_to_that_A": 4.68, "over_the_lowest_form_eV": {"r²SCAN": 1.18}}], "lowest_form_over_the_lowest_state_of_Th_here_eV": {"r²SCAN": 0.45, "PBEsol": 0.73, "RPBE": 0.51}, "main_hops": [{"hop": 1, "between_forms": ["A", "A"], "atoms_that_move_A": [["Th", 1.74]], "Th_at_the_top": {"neighbours_A": {"Ir": [2.58, 2.58, 2.58, 2.58]}, "next_atom_beyond_those_A": 3.07, "Voronoi_volume_A3": 19.2, "Bader_charge_e": 1.76}, "top_over_its_two_ends_eV": {"r²SCAN": [0.26, 0.26]}, "top_over_the_lowest_form_eV": {"r²SCAN": 0.26}}, {"hop": 2, "between_forms": ["A", "B"], "atoms_that_move_A": [["Ir", 2.57]], "Ir_at_the_top": {"neighbours_A": {"Ir": [2.47, 2.48, 2.52, 2.53, 2.87, 2.9, 2.99, 3.06], "Th": [3.1]}, "next_atom_beyond_those_A": 3.52, "Voronoi_volume_A3": 17.7, "Bader_charge_e": -0.05}, "top_over_its_two_ends_eV": {"r²SCAN": [2.54, 1.36]}, "top_over_the_lowest_form_eV": {"r²SCAN": 2.54}}], "lowest_route_in_any_direction": {"hops_in_a_repeat": 7, "repeat_A": 2.72, "highest_hop": 2, "migration_barrier_eV": {"r²SCAN": 2.54, "PBEsol": 2.65, "RPBE": 2.35}}}, {"defect": "Th as an interstitial, or on a site beside an interstitial Ir atom", "not_calculated": "The learned potential put this defect's forms, and any routes that it found, over 1 eV above another's."}], "at_the_boundary": [{"defect": "Th on a site", "searched": {"PET-MAD": {"starts": 35, "forms": 19}, "r²SCAN": {"forms": 2}}, "forms": [{"form": "A", "Th": {"height_A": 1.79, "neighbours_A": {"Ir": [2.78, 2.82, 2.85, 2.85, 2.94, 2.94, 3.0, 3.02, 3.02, 3.11, 3.11, 3.22, 3.22]}, "next_atom_beyond_those_A": 3.74, "Voronoi_volume_A3": 18.3, "from_the_nearest_Ir_site_A": 0.42, "Bader_charge_e": 1.87}, "over_the_lowest_form_eV": {"r²SCAN": 0.0}}], "lowest_form_over_the_lowest_state_of_Th_here_eV": {"r²SCAN": 0.03, "PBEsol": 0.0, "RPBE": 0.0}}, {"defect": "Th in place of Ir, with one Ir vacancy", "searched": {"PET-MAD": {"starts": 292, "forms": 256, "paths": 471}, "r²SCAN": {"forms": 29, "paths": 20, "further_tops_looked_at": 5}}, "forms": [{"form": "A", "Th": {"height_A": 1.7, "neighbours_A": {"Ir": [2.84, 2.86, 2.87, 2.9, 2.91, 3.0, 3.0, 3.08, 3.08, 3.33, 3.34, 3.41, 3.41, 3.44]}, "next_atom_beyond_those_A": 3.77, "Voronoi_volume_A3": 20.2, "from_the_nearest_Ir_site_A": 0.79, "Bader_charge_e": 1.93}, "emptiest_Ir_site_before_it_was_emptied": {"height_A": 1.62, "neighbours_A": {"Ir": [2.61, 2.61, 2.63, 2.63, 2.68, 2.68, 2.7, 2.72, 2.72, 2.77, 2.77]}, "next_atom_beyond_those_A": 3.67, "Voronoi_volume_A3": 14.3}, "nearest_atom_to_that_site_now_A": 2.03, "Th_to_that_A": 2.03, "over_the_lowest_form_eV": {"r²SCAN": 0.0}}, {"form": "B", "Th": {"height_A": 1.8, "neighbours_A": {"Ir": [2.81, 2.87, 2.87, 2.96, 2.97, 2.98, 3.1, 3.14, 3.15, 3.28, 3.29]}, "next_atom_beyond_those_A": 3.64, "Voronoi_volume_A3": 21.7, "from_the_nearest_Ir_site_A": 1.18, "Bader_charge_e": 1.98}, "emptiest_Ir_site_before_it_was_emptied": {"height_A": 2.2, "neighbours_A": {"Ir": [2.7, 2.7, 2.7, 2.72, 2.72, 2.74, 2.75, 2.75, 2.77, 2.77, 3.0]}, "next_atom_beyond_those_A": 3.62, "Voronoi_volume_A3": 15.8}, "nearest_atom_to_that_site_now_A": 1.66, "Th_to_that_A": 1.66, "over_the_lowest_form_eV": {"r²SCAN": 0.03}}, {"form": "C", "Th": {"height_A": 1.7, "neighbours_A": {"Ir": [2.74, 2.75, 2.9, 2.91, 2.94, 3.0, 3.08, 3.09, 3.15, 3.23, 3.24, 3.36]}, "next_atom_beyond_those_A": 3.47, "Voronoi_volume_A3": 20.1, "from_the_nearest_Ir_site_A": 0.56, "Bader_charge_e": 1.9}, "emptiest_Ir_site_before_it_was_emptied": {"height_A": 0.88, "neighbours_A": {"Ir": [2.67, 2.67, 2.7, 2.7, 2.71, 2.71, 2.72, 2.72, 2.74, 2.74]}, "next_atom_beyond_those_A": 3.39, "Voronoi_volume_A3": 15.4}, "nearest_atom_to_that_site_now_A": 2.3, "Th_to_that_A": 2.3, "over_the_lowest_form_eV": {"r²SCAN": 0.87}}, {"form": "D", "Th": {"height_A": 1.85, "neighbours_A": {"Ir": [2.85, 2.86, 2.91, 2.92, 2.92, 2.94, 2.97, 2.97, 3.14, 3.17, 3.2, 3.23, 3.39, 3.44, 3.65]}, "next_atom_beyond_those_A": 4.04, "Voronoi_volume_A3": 19.2, "from_the_nearest_Ir_site_A": 0.5, "Bader_charge_e": 1.9}, "emptiest_Ir_site_before_it_was_emptied": {"height_A": 1.62, "neighbours_A": {"Ir": [2.61, 2.61, 2.63, 2.63, 2.68, 2.68, 2.7, 2.72, 2.72, 2.77, 2.77]}, "next_atom_beyond_those_A": 3.67, "Voronoi_volume_A3": 14.3}, "nearest_atom_to_that_site_now_A": 1.42, "Th_to_that_A": 3.54, "host_atoms_well_off_their_sites": 1, "over_the_lowest_form_eV": {"r²SCAN": 1.28}}, {"form": "E", "Th": {"height_A": 1.74, "neighbours_A": {"Ir": [2.78, 2.81, 2.86, 2.87, 2.87, 2.94, 3.12, 3.12, 3.14, 3.14, 3.26, 3.26]}, "next_atom_beyond_those_A": 3.67, "Voronoi_volume_A3": 19.5, "from_the_nearest_Ir_site_A": 0.46, "Bader_charge_e": 1.87}, "emptiest_Ir_site_before_it_was_emptied": {"height_A": 0.88, "neighbours_A": {"Ir": [2.67, 2.67, 2.7, 2.7, 2.71, 2.71, 2.72, 2.72, 2.74, 2.74]}, "next_atom_beyond_those_A": 3.39, "Voronoi_volume_A3": 15.4}, "nearest_atom_to_that_site_now_A": 1.56, "Th_to_that_A": 2.46, "host_atoms_well_off_their_sites": 1, "over_the_lowest_form_eV": {"r²SCAN": 1.71}}, {"form": "F", "Th": {"height_A": 0.27, "neighbours_A": {"Ir": [2.63, 2.63, 2.8, 2.8, 2.82, 2.82, 2.88, 2.88, 3.12, 3.12, 3.36, 3.36]}, "next_atom_beyond_those_A": 3.96, "Voronoi_volume_A3": 17.6, "from_the_nearest_Ir_site_A": 0.28, "Bader_charge_e": 1.69}, "emptiest_Ir_site_before_it_was_emptied": {"height_A": 0.46, "neighbours_A": {"Ir": [2.56, 2.61, 2.61, 2.65, 2.72, 2.72, 2.72, 2.72, 2.77, 2.77, 2.93]}, "next_atom_beyond_those_A": 3.66, "Voronoi_volume_A3": 14.6}, "nearest_atom_to_that_site_now_A": 2.48, "Th_to_that_A": 3.0, "over_the_lowest_form_eV": {"r²SCAN": 3.67}}, {"form": "G", "Th": {"height_A": 0.35, "neighbours_A": {"Ir": [2.67, 2.67, 2.72, 2.8, 2.8, 2.81, 2.89, 2.89, 3.0, 3.0]}, "next_atom_beyond_those_A": 3.47, "Voronoi_volume_A3": 17.5, "from_the_nearest_Ir_site_A": 0.11, "Bader_charge_e": 1.68}, "emptiest_Ir_site_before_it_was_emptied": {"height_A": 0.51, "neighbours_A": {"Ir": [2.61, 2.61, 2.61, 2.61, 2.69, 2.69, 2.72, 2.72, 2.87, 2.87, 2.93]}, "next_atom_beyond_those_A": 3.62, "Voronoi_volume_A3": 15.0}, "nearest_atom_to_that_site_now_A": 2.54, "Th_to_that_A": 2.9, "over_the_lowest_form_eV": {"r²SCAN": 3.81}}], "lowest_form_over_the_lowest_state_of_Th_here_eV": {"r²SCAN": 0.0, "PBEsol": 0.25, "RPBE": 0.09}, "main_hops": [{"hop": 1, "between_forms": ["B", "D"], "atoms_that_move_A": [["Ir", 1.54], ["Th", 1.25]], "Th_at_the_top": {"height_A": 1.86, "neighbours_A": {"Ir": [2.85, 2.87, 2.88, 2.92, 2.93, 2.95, 2.98, 3.01, 3.25, 3.25, 3.27, 3.28, 3.42, 3.51, 3.55]}, "next_atom_beyond_those_A": 4.14, "Voronoi_volume_A3": 20.0, "Bader_charge_e": 1.94}, "top_over_its_two_ends_eV": {"r²SCAN": [1.48, 0.22]}, "top_over_the_lowest_form_eV": {"r²SCAN": 1.51}}, {"hop": 2, "between_forms": ["C", "one that isn't listed"], "atoms_that_move_A": [["Ir", 1.49], ["Ir", 0.84]], "Ir_at_the_top": {"height_A": 0.75, "neighbours_A": {"Ir": [2.56, 2.58, 2.66, 2.66, 2.75, 2.8, 3.0, 3.11]}, "next_atom_beyond_those_A": 3.26, "Voronoi_volume_A3": 18.1, "Bader_charge_e": -0.05}, "top_over_the_lowest_form_eV": {"r²SCAN": 1.92}}, {"hop": 3, "between_forms": ["C", "E"], "atoms_that_move_A": [["Ir", 1.49]], "Ir_at_the_top": {"height_A": 0.49, "neighbours_A": {"Ir": [2.59, 2.59, 2.6, 2.74, 2.77, 2.95, 3.04, 3.08, 3.13], "Th": [2.86]}, "next_atom_beyond_those_A": 3.34, "Voronoi_volume_A3": 18.2, "Bader_charge_e": -0.17}, "top_over_its_two_ends_eV": {"r²SCAN": [1.11, 0.28]}, "top_over_the_lowest_form_eV": {"r²SCAN": 1.99}}, {"hop": 4, "between_forms": ["one that isn't listed", "one that isn't listed"], "atoms_that_move_A": [["Ir", 3.06], ["Th", 1.72]], "Th_at_the_top": {"height_A": 0.18, "neighbours_A": {"Ir": [2.68, 2.7, 2.81, 2.84, 2.84, 2.86, 2.88, 2.9, 2.96, 3.07, 3.27, 3.28]}, "next_atom_beyond_those_A": 3.78, "Voronoi_volume_A3": 17.4, "Bader_charge_e": 1.72}, "top_over_the_lowest_form_eV": {"r²SCAN": 4.72}}, {"hop": 5, "between_forms": ["one that isn't listed", "one that isn't listed"], "atoms_that_move_A": [["Ir", 2.41]], "Ir_at_the_top": {"height_A": 0.99, "neighbours_A": {"Ir": [2.46, 2.48, 2.49, 2.77, 2.78]}, "next_atom_beyond_those_A": 3.12, "Voronoi_volume_A3": 18.8, "Bader_charge_e": -0.03}, "top_over_the_lowest_form_eV": {"r²SCAN": 4.74}}, {"hop": 6, "between_forms": ["F", "G"], "atoms_that_move_A": [["Th", 2.99]], "Th_at_the_top": {"height_A": 0.06, "neighbours_A": {"Ir": [2.56, 2.56, 2.56, 2.56]}, "next_atom_beyond_those_A": 2.98, "Voronoi_volume_A3": 19.0, "Bader_charge_e": 1.68}, "top_over_its_two_ends_eV": {"r²SCAN": [1.15, 1.01]}, "top_over_the_lowest_form_eV": {"r²SCAN": 4.82}}], "lowest_route_along_[1-10]": {"hops_in_a_repeat": 8, "repeat_A": {"[1-10]": 2.72, "[22-1]": 0.0}, "highest_hop": 3, "migration_barrier_eV": {"r²SCAN": 1.99, "PBEsol": 2.07, "RPBE": 1.81}}, "lowest_route_along_[22-1]": {"hops_in_a_repeat": 29, "repeat_A": {"[1-10]": 0.0, "[22-1]": 11.53}, "highest_hop": 6, "migration_barrier_eV": {"r²SCAN": 4.82, "PBEsol": 4.84, "RPBE": 4.45}}}, {"defect": "Th as an interstitial, or on a site beside an interstitial Ir atom", "not_calculated": "The learned potential put this defect's forms, and any routes that it found, over 1 eV above another's."}], "result": {"in the perfect crystal": {"carried_in_r²SCAN_by": "Th in place of Ir, with one Ir vacancy", "activation_energy_eV": {"r²SCAN": 3.0, "PBEsol": 3.38, "RPBE": 2.86}}, "along [1-10]": {"carried_in_r²SCAN_by": "Th in place of Ir, with one Ir vacancy", "activation_energy_eV": {"r²SCAN": 1.99, "PBEsol": 2.33, "RPBE": 1.9}}, "along [22-1]": {"carried_in_r²SCAN_by": "Th in place of Ir, with one Ir vacancy", "activation_energy_eV": {"r²SCAN": 4.82, "PBEsol": 5.09, "RPBE": 4.54}}, "segregation_energy_eV_negative_if_bound": {"r²SCAN": -3.53, "PBEsol": -3.56, "RPBE": -3.23}, "easiest_top_over_the_lowest_state_in_the_perfect_crystal_eV": {"r²SCAN": -1.54, "PBEsol": -1.23, "RPBE": -1.34}, "easiest_direction_less_the_perfect_crystal_eV": {"r²SCAN": -1.01, "PBEsol": -1.05, "RPBE": -0.96}, "agreement": "The methods agree on the sign. In r²SCAN, PBEsol and RPBE the activation energy is lower along the boundary. They span 0.09 eV, or 9% of the largest.", "with_the_segregation_energy_counted": {"about": "That difference plus the segregation energy is the change in the activation energy of the flux of Th, while it's dilute and in equilibrium with the perfect crystal. A strongly bound one soon fills its sites, and then gains less.", "easiest_direction_less_the_perfect_crystal_eV": {"r²SCAN": -4.54, "PBEsol": -4.62, "RPBE": -4.2}, "agreement": "The methods agree on the sign. In r²SCAN, PBEsol and RPBE that flux has a lower activation energy along the boundary. They span 0.42 eV, or 9% of the largest."}, "log10_rates": {"about": "The common logarithm of (kT/h) exp(−E/kT), per second, with that activation energy as E. The prefactor is assumed, and entropies and correlation are left out, so it may be off by a few powers of ten.", "at_100_C": {"easiest direction": {"r²SCAN": -14.0, "PBEsol": -18.6, "RPBE": -12.8, "spread": 5.8}, "perfect crystal": {"r²SCAN": -27.6, "PBEsol": -32.8, "RPBE": -25.7, "spread": 7.1}}, "at_400_C": {"easiest direction": {"r²SCAN": -1.8, "PBEsol": -4.3, "RPBE": -1.1, "spread": 3.2}, "perfect crystal": {"r²SCAN": -9.3, "PBEsol": -12.2, "RPBE": -8.3, "spread": 3.9}}}}, "structures": {"of": "Th in place of Ir, with one Ir vacancy, at the boundary, relaxed in r²SCAN", "cell_A": [[10.8752, 0.0, 0.0], [5.4376, 11.5349, 0.0], [0.0, 0.0, 23.2829]], "boundary_at_z_A": 11.64, "symbols": "Ir Ir Ir Ir Ir Ir Ir Ir Ir Ir Ir Ir Ir Ir Ir Ir Ir Ir Ir Ir Ir Ir Ir Ir Ir Ir Ir Ir Ir Ir Ir Ir Ir Ir Ir Ir Ir Ir Ir Ir Ir Ir Ir Ir Ir Ir Ir Ir Ir Ir Ir Ir Ir Ir Ir Ir Ir Ir Ir Ir Ir Ir Ir Ir Ir Ir Ir Ir Ir Ir Ir Ir Ir Ir Ir Ir Ir Ir Ir Ir Ir Ir Ir Ir Ir Ir Ir Ir Ir Ir Ir Ir Ir Ir Ir Ir Ir Ir Ir Ir Ir Ir Ir Ir Ir Ir Ir Ir Ir Ir Ir Ir Ir Ir Ir Ir Ir Ir Ir Ir Ir Ir Ir Ir Ir Ir Ir Ir Ir Ir Ir Ir Ir Ir Ir Ir Ir Ir Ir Ir Ir Ir Ir Ir Ir Ir Ir Ir Ir Ir Ir Ir Ir Ir Ir Ir Ir Ir Ir Ir Ir Ir Ir Ir Ir Ir Ir Ir Ir Ir Ir Ir Ir Ir Ir Ir Ir Ir Ir Ir Ir Ir Ir Ir Ir Ir Ir Ir Ir Ir Ir Ir Ir Ir Ir Ir Ir Ir Th", "lowest_form_A": [[2.04, 9.46, 0.51], [0.68, 4.57, 0.57], [0.68, 0.23, 0.78], [0.68, 7.23, 1.7], [2.04, 2.5, 1.78], [2.04, 4.4, 21.48], [0.68, 8.8, 21.66], [2.04, 1.82, 22.41], [2.04, 6.69, 22.83], [4.76, 9.46, 0.51], [3.4, 4.57, 0.57], [3.4, 0.23, 0.78], [3.4, 7.23, 1.7], [4.76, 2.5, 1.78], [4.76, 4.4, 21.48], [3.4, 8.8, 21.66], [4.76, 1.82, 22.41], [4.76, 6.69, 22.83], [7.48, 9.46, 0.51], [6.12, 4.57, 0.57], [6.12, 0.23, 0.78], [6.12, 7.23, 1.7], [7.48, 2.5, 1.78], [7.48, 4.4, 21.48], [6.12, 8.8, 21.66], [7.48, 1.82, 22.41], [7.48, 6.69, 22.83], [10.2, 9.46, 0.51], [8.84, 4.57, 0.57], [8.84, 0.23, 0.78], [8.84, 7.23, 1.7], [10.2, 2.5, 1.78], [10.2, 4.4, 21.48], [8.84, 8.8, 21.66], [10.2, 1.82, 22.41], [10.2, 6.69, 22.83], [0.67, 9.7, 2.72], [2.04, 5.19, 2.88], [0.68, 0.72, 3.38], [2.04, 7.77, 3.96], [0.68, 3.28, 4.17], [2.04, 10.37, 4.88], [0.68, 5.85, 5.2], [2.04, 1.36, 5.63], [0.68, 8.44, 6.21], [2.04, 3.9, 6.47], [0.68, 10.98, 7.12], [2.04, 6.51, 7.5], [0.66, 2.04, 7.82], [2.04, 9.05, 8.51], [0.7, 4.56, 8.66], [0.68, 7.13, 9.83], [0.69, 9.7, 10.78], [0.69, 4.83, 11.16], [0.69, 2.21, 12.16], [2.04, 6.94, 12.2], [2.04, 11.34, 12.4], [2.04, 4.28, 13.32], [0.69, 9.04, 13.45], [2.04, 1.8, 14.35], [0.68, 6.34, 14.53], [2.04, 10.81, 15.02], [0.68, 3.75, 15.6], [2.04, 8.26, 15.82], [0.68, 1.15, 16.54], [2.04, 5.68, 16.84], [0.68, 10.16, 17.27], [2.04, 3.09, 17.85], [0.68, 7.63, 18.1], [2.04, 0.56, 18.79], [0.68, 5.01, 19.13], [2.04, 9.57, 19.54], [0.68, 2.49, 20.16], [2.04, 6.95, 20.28], [0.68, 11.44, 21.08], [3.41, 9.7, 2.72], [4.76, 5.2, 2.88], [3.4, 0.72, 3.38], [4.76, 7.78, 3.96], [3.4, 3.28, 4.17], [4.75, 10.37, 4.88], [3.4, 5.85, 5.2], [4.77, 1.37, 5.61], [3.4, 8.44, 6.21], [4.77, 3.93, 6.44], [3.4, 10.98, 7.12], [4.76, 6.51, 7.5], [3.42, 2.04, 7.82], [4.77, 9.06, 8.52], [3.38, 4.56, 8.66], [4.82, 0.05, 9.42], [3.4, 7.13, 9.83], [4.78, 2.73, 9.99], [3.39, 9.7, 10.79], [3.39, 4.83, 11.16], [3.39, 2.21, 12.16], [4.75, 6.92, 12.21], [4.77, 11.33, 12.41], [4.77, 4.32, 13.34], [3.39, 9.04, 13.45], [4.75, 1.81, 14.34], [3.4, 6.34, 14.53], [4.76, 10.81, 15.03], [3.4, 3.75, 15.6], [4.76, 8.26, 15.83], [3.4, 1.15, 16.54], [4.76, 5.68, 16.84], [3.4, 10.16, 17.27], [4.76, 3.09, 17.85], [3.4, 7.63, 18.1], [4.76, 0.56, 18.78], [3.4, 5.01, 19.13], [4.75, 9.57, 19.55], [3.4, 2.49, 20.16], [4.76, 6.95, 20.28], [3.4, 11.44, 21.08], [6.12, 9.7, 2.72], [7.48, 5.2, 2.88], [6.12, 0.72, 3.38], [7.48, 7.78, 3.97], [6.12, 3.28, 4.16], [7.48, 10.38, 4.9], [6.12, 5.85, 5.2], [7.48, 1.37, 5.6], [6.11, 8.44, 6.23], [7.48, 3.9, 6.45], [6.13, 10.99, 7.16], [7.48, 6.53, 7.5], [6.12, 1.96, 7.88], [7.48, 9.09, 8.55], [6.12, 4.57, 8.63], [7.48, 0.11, 9.45], [6.11, 7.12, 9.82], [7.48, 2.72, 10.01], [6.08, 9.63, 10.82], [6.12, 4.84, 11.17], [6.1, 2.11, 12.15], [7.48, 6.99, 12.18], [7.48, 11.17, 12.57], [7.48, 4.3, 13.34], [6.1, 8.98, 13.48], [7.48, 1.82, 14.36], [6.12, 6.34, 14.53], [7.48, 10.82, 15.13], [6.12, 3.75, 15.6], [7.48, 8.25, 15.84], [6.11, 1.16, 16.52], [7.48, 5.68, 16.84], [6.11, 10.16, 17.28], [7.48, 3.09, 17.85], [6.11, 7.63, 18.11], [7.48, 0.56, 18.78], [6.12, 5.01, 19.13], [7.48, 9.57, 19.55], [6.12, 2.49, 20.16], [7.48, 6.95, 20.28], [6.12, 11.44, 21.09], [8.84, 9.7, 2.72], [10.2, 5.2, 2.88], [8.83, 0.72, 3.38], [10.19, 7.78, 3.96], [8.83, 3.28, 4.16], [10.2, 10.37, 4.87], [8.84, 5.85, 5.2], [10.18, 1.37, 5.61], [8.84, 8.44, 6.23], [10.18, 3.93, 6.44], [8.83, 10.99, 7.16], [10.2, 6.51, 7.5], [8.84, 1.96, 7.88], [10.18, 9.06, 8.52], [8.84, 4.57, 8.63], [10.14, 0.05, 9.42], [8.84, 7.12, 9.82], [10.18, 2.73, 9.99], [8.88, 9.64, 10.82], [8.83, 4.84, 11.18], [8.86, 2.11, 12.15], [10.2, 6.92, 12.21], [10.19, 11.33, 12.41], [10.19, 4.32, 13.34], [8.85, 8.98, 13.49], [10.2, 1.81, 14.34], [8.84, 6.34, 14.53], [10.2, 10.81, 15.03], [8.84, 3.75, 15.6], [10.2, 8.26, 15.83], [8.84, 1.16, 16.52], [10.2, 5.68, 16.84], [8.85, 10.16, 17.28], [10.2, 3.09, 17.85], [8.84, 7.63, 18.1], [10.19, 0.56, 18.78], [8.84, 5.01, 19.13], [10.2, 9.57, 19.55], [8.84, 2.49, 20.16], [10.2, 6.95, 20.28], [8.84, 11.44, 21.09], [2.04, 0.7, 9.94]], "top_of_the_easiest_route_A": [[2.04, 9.46, 0.51], [0.68, 4.57, 0.57], [0.68, 0.23, 0.78], [0.68, 7.23, 1.7], [2.04, 2.5, 1.78], [2.04, 4.4, 21.48], [0.68, 8.8, 21.66], [2.04, 1.82, 22.41], [2.04, 6.69, 22.83], [4.76, 9.46, 0.51], [3.4, 4.57, 0.57], [3.4, 0.23, 0.78], [3.4, 7.23, 1.7], [4.76, 2.5, 1.78], [4.76, 4.4, 21.48], [3.4, 8.8, 21.66], [4.76, 1.82, 22.41], [4.76, 6.69, 22.83], [7.48, 9.46, 0.51], [6.12, 4.57, 0.57], [6.12, 0.23, 0.78], [6.12, 7.23, 1.7], [7.48, 2.5, 1.78], [7.48, 4.4, 21.48], [6.12, 8.8, 21.66], [7.48, 1.82, 22.41], [7.48, 6.69, 22.83], [10.2, 9.46, 0.51], [8.84, 4.57, 0.57], [8.84, 0.23, 0.78], [8.84, 7.23, 1.7], [10.2, 2.5, 1.78], [10.2, 4.4, 21.48], [8.84, 8.8, 21.66], [10.2, 1.82, 22.41], [10.2, 6.69, 22.83], [0.67, 9.7, 2.72], [2.04, 5.19, 2.88], [0.68, 0.72, 3.39], [2.04, 7.79, 3.98], [0.68, 3.28, 4.18], [2.04, 10.39, 4.87], [0.68, 5.85, 5.19], [2.04, 1.38, 5.64], [0.67, 8.46, 6.21], [2.04, 3.91, 6.46], [0.68, 11.0, 7.13], [2.05, 6.55, 7.48], [0.68, 2.0, 7.88], [2.05, 9.06, 8.5], [0.67, 4.61, 8.61], [0.68, 7.15, 9.8], [2.04, 2.89, 10.04], [0.69, 9.65, 10.75], [0.67, 4.91, 11.19], [0.68, 1.98, 12.14], [2.04, 7.02, 12.2], [2.03, 11.28, 12.4], [2.04, 4.3, 13.32], [0.66, 9.07, 13.43], [2.04, 1.84, 14.37], [0.68, 6.34, 14.51], [2.04, 10.8, 15.03], [0.67, 3.76, 15.59], [2.04, 8.25, 15.82], [0.67, 1.16, 16.54], [2.04, 5.68, 16.84], [0.68, 10.15, 17.27], [2.04, 3.09, 17.86], [0.69, 7.62, 18.11], [2.04, 0.57, 18.79], [0.68, 5.01, 19.13], [2.04, 9.57, 19.54], [0.68, 2.49, 20.16], [2.04, 6.95, 20.29], [0.68, 11.43, 21.08], [3.4, 9.7, 2.72], [4.76, 5.19, 2.87], [3.4, 0.72, 3.39], [4.76, 7.78, 3.95], [3.4, 3.28, 4.18], [4.74, 10.38, 4.86], [3.4, 5.86, 5.2], [4.75, 1.38, 5.63], [3.41, 8.46, 6.21], [4.76, 3.92, 6.44], [3.4, 10.99, 7.12], [4.78, 6.56, 7.51], [3.4, 2.0, 7.89], [4.8, 9.09, 8.55], [3.41, 4.62, 8.61], [4.83, 0.14, 9.4], [3.44, 7.17, 9.82], [4.73, 2.77, 10.04], [3.38, 9.69, 10.75], [3.41, 4.92, 11.18], [3.38, 1.97, 12.13], [4.76, 7.04, 12.19], [4.76, 11.23, 12.36], [4.75, 4.28, 13.33], [3.42, 9.09, 13.4], [4.75, 1.82, 14.35], [3.39, 6.33, 14.52], [4.76, 10.81, 15.03], [3.4, 3.76, 15.59], [4.76, 8.25, 15.82], [3.41, 1.16, 16.54], [4.76, 5.68, 16.84], [3.4, 10.15, 17.27], [4.76, 3.09, 17.85], [3.4, 7.62, 18.1], [4.76, 0.56, 18.79], [3.4, 5.01, 19.13], [4.75, 9.57, 19.55], [3.4, 2.49, 20.16], [4.75, 6.94, 20.29], [3.4, 11.44, 21.08], [6.12, 9.7, 2.71], [7.48, 5.19, 2.87], [6.12, 0.72, 3.38], [7.48, 7.78, 3.95], [6.12, 3.28, 4.17], [7.48, 10.39, 4.89], [6.11, 5.84, 5.18], [7.48, 1.37, 5.62], [6.12, 8.45, 6.2], [7.47, 3.9, 6.45], [6.11, 10.99, 7.14], [7.48, 6.48, 7.43], [6.11, 2.0, 7.89], [7.5, 8.99, 8.45], [6.12, 4.59, 8.63], [7.45, 0.1, 9.47], [6.18, 7.21, 9.89], [7.47, 2.75, 10.03], [6.1, 4.86, 11.18], [6.08, 1.97, 12.13], [7.44, 6.83, 12.3], [7.45, 11.24, 12.67], [7.47, 4.28, 13.33], [6.14, 9.01, 13.47], [7.47, 1.81, 14.35], [6.1, 6.31, 14.54], [7.47, 10.82, 15.18], [6.12, 3.74, 15.59], [7.48, 8.24, 15.86], [6.12, 1.15, 16.53], [7.47, 5.67, 16.85], [6.1, 10.16, 17.3], [7.48, 3.09, 17.86], [6.11, 7.62, 18.11], [7.48, 0.56, 18.78], [6.12, 5.01, 19.13], [7.48, 9.58, 19.55], [6.12, 2.49, 20.16], [7.47, 6.95, 20.28], [6.12, 11.44, 21.09], [8.83, 9.71, 2.71], [10.2, 5.19, 2.88], [8.83, 0.73, 3.38], [10.19, 7.78, 3.96], [8.84, 3.27, 4.16], [10.2, 10.39, 4.86], [8.84, 5.84, 5.18], [10.2, 1.37, 5.63], [8.84, 8.46, 6.2], [10.19, 3.92, 6.44], [8.84, 10.99, 7.16], [10.19, 6.54, 7.47], [8.83, 1.98, 7.88], [10.18, 9.09, 8.53], [8.84, 4.57, 8.62], [10.07, 0.13, 9.39], [8.87, 7.03, 9.72], [10.21, 2.75, 10.02], [8.11, 9.05, 11.15], [8.84, 4.83, 11.19], [8.84, 2.03, 12.13], [10.18, 7.02, 12.18], [10.12, 11.17, 12.28], [10.2, 4.29, 13.33], [8.84, 9.02, 13.64], [10.19, 1.83, 14.36], [8.84, 6.32, 14.55], [10.21, 10.82, 15.03], [8.83, 3.75, 15.59], [10.21, 8.24, 15.85], [8.83, 1.15, 16.52], [10.2, 5.68, 16.85], [8.85, 10.16, 17.31], [10.19, 3.09, 17.85], [8.84, 7.63, 18.11], [10.19, 0.56, 18.78], [8.83, 5.01, 19.13], [10.2, 9.57, 19.56], [8.84, 2.49, 20.16], [10.2, 6.95, 20.28], [8.84, 11.43, 21.09], [1.96, -0.0, 9.91]]}, "run_times": ["search for forms and paths on the learned potential PET-MAD, 14 runs (107 to 200 atoms): 3 to 3,549 s each on 8 vCPUs (AMD EPYC, Intel Xeon).", "search for forms and paths on the learned potential PET-MAD, 2 runs (199 to 201 atoms): 6,491 to 20,776 s each on 16 vCPUs (AMD EPYC, Intel Xeon).", "force constants on the learned potential PET-MAD, from which DFT's optimiser starts, 19 runs (199 to 200 atoms): 73 to 238 s each on 8 vCPUs (AMD EPYC, Intel Xeon).", "r²SCAN relaxations of forms, paths and saddles in the DFT code, 21 runs (199 to 200 atoms): 24 to 268 s each on one H100.", "r²SCAN single point, with a search for lower electronic states, in the DFT code, 14 runs (199 to 200 atoms): 77 to 102 s each on one H100.", "PBEsol stresses of the perfect crystal, for its lattice, in the DFT code (1 atoms): 5 s on 16 vCPUs (AMD EPYC).", "PBEsol single point, with a search for lower electronic states, in the DFT code, 5 runs (199 to 200 atoms): 35 to 40 s each on one H100.", "RPBE stresses of the perfect crystal, for its lattice, in the DFT code (1 atoms): 5 s on 16 vCPUs (AMD EPYC).", "RPBE single point, with a search for lower electronic states, in the DFT code, 5 runs (199 to 200 atoms): 37 to 44 s each on one H100.", "r²SCAN single point, with a search for lower electronic states, in the DFT code, 2 runs (108 to 200 atoms): 49 to 76 s each on one H200.", "PBEsol single point, with a search for lower electronic states, in the DFT code (200 atoms): 31 s on one H200.", "RPBE single point, with a search for lower electronic states, in the DFT code (200 atoms): 30 s on one H200.", "r²SCAN relaxations of forms, paths and saddles in the DFT code, 5 runs (107 to 108 atoms): 714 to 2,849 s each on 8 vCPUs (Intel Xeon).", "r²SCAN single point, with a search for lower electronic states, in the DFT code, 5 runs (107 to 108 atoms): 349 to 756 s each on 16 vCPUs (AMD EPYC, Intel Xeon, Intel Xeon 6975P-C).", "PBEsol single point, with a search for lower electronic states, in the DFT code, 4 runs (107 to 108 atoms): 213 to 287 s each on 8 vCPUs (AMD EPYC, AMD EPYC 9755).", "RPBE single point, with a search for lower electronic states, in the DFT code, 4 runs (107 to 108 atoms): 240 to 926 s each on 8 vCPUs (AMD EPYC, AMD EPYC 9755, Intel Xeon)."]}